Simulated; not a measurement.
{"material": "amorphous Sb₂₃As₉Se₆₈", "family": "chalcogenide glasses", "design": {"Ge": 0, "As": 9, "Sb": 23, "Si": 0, "Ga": 0, "chalcogens": {"Se": 100}}, "nominal_atomic_percent": {"Sb": 23, "As": 9, "Se": 68.0}, "method": "One small cell of this glass. Two learned potentials were used, both NEPs fitted to r²SCAN-D3. The second is the first, fitted further with 1,739 structures of Sb with S, Se or Te. The second quenched this cell from the melt, at the density of its own larger glasses. The first's quench, which is also among the runs, only gave the glass's own record its density. r²SCAN-D3 in the DFT code relaxed the atoms without spin, with the volume held, and HSE06 was run on the result. A gap lies between a cell's highest filled and lowest empty levels at Γ. The gap without tail states leaves about four orbitals per hundred atoms out of each band. The formation energy is from the elements' crystals, with no correction. The quench is many orders of magnitude faster than any real melt's, and the glass has no hydrogen or pores, so a deposited film may be denser or lighter. This composition may crystallise or unmix when it is really melted. The potentials' structures are approximate, which can leave the gaps a little too narrow, and the second's haven't been compared with measurements. No glass with Sb and without Ge was compared with measurements.", "check_against_measurements": "None of these values has been checked against measurements.", "atoms_in_the_cell": {"As": 7, "Sb": 19, "Se": 55}, "shows_crystalline_order": false, "formation_energy_ev_per_atom": -0.103, "r2scan_gap_ev": null, "r2scan_gap_without_tail_states_ev": 1.582, "hse06_gap_ev": null, "hse06_gap_without_tail_states_ev": 2.04, "relaxation": {"converged": true, "largest_force_left_ev_per_angstrom": 0.037}, "structure_from_the_learned_potential": {"cubic_cell_side_angstrom": 13.479, "positions_angstrom": {"As": [[7.426, 10.452, 4.998], [6.551, 12.07, 2.13], [2.567, 12.407, 12.299], [10.294, 0.133, 1.686], [10.005, 5.856, 1.169], [2.216, 4.522, 10.188], [0.36, 0.071, 5.828]], "Sb": [[8.708, 11.648, 12.635], [12.969, 2.186, 12.027], [13.224, 10.867, 0.601], [4.611, 4.324, 4.697], [8.976, 6.33, 4.592], [3.592, 4.435, 0.742], [9.935, 12.609, 8.372], [0.063, 13.397, 9.349], [4.864, 8.344, 10.772], [5.998, 7.301, 1.092], [3.151, 0.533, 3.387], [5.762, 2.413, 11.839], [12.478, 3.175, 4.347], [6.813, 1.309, 2.107], [9.606, 2.3, 10.081], [2.843, 8.605, 2.921], [2.328, 2.365, 7.274], [6.366, 1.576, 8.227], [5.68, 7.459, 6.869]], "Se": [[4.328, 11.747, 2.776], [0.792, 0.251, 13.341], [5.57, 10.733, 9.994], [12.555, 9.244, 9.714], [6.229, 11.348, 13.337], [8.981, 0.867, 3.546], [11.724, 2.806, 0.772], [9.676, 11.425, 5.144], [4.338, 1.433, 9.886], [7.567, 3.673, 9.233], [7.784, 13.398, 9.795], [8.565, 4.754, 12.983], [13.254, 4.114, 2.038], [8.832, 0.722, 13.288], [12.143, 8.792, 6.265], [9.399, 4.347, 2.957], [2.62, 12.809, 5.67], [0.516, 3.641, 8.65], [1.845, 6.318, 3.782], [5.374, 1.69, 4.424], [11.371, 12.721, 10.605], [1.605, 2.988, 4.804], [7.958, 8.721, 6.566], [2.123, 10.215, 13.216], [8.721, 7.836, 1.633], [9.444, 5.895, 11.132], [3.173, 7.107, 0.426], [9.817, 11.196, 1.492], [5.983, 4.813, 1.903], [1.908, 7.168, 5.995], [11.159, 4.565, 10.308], [6.496, 6.999, 9.306], [1.427, 6.824, 10.306], [4.27, 1.599, 0.347], [4.793, 4.818, 11.901], [10.785, 8.982, 8.184], [12.723, 13.151, 3.708], [12.718, 7.447, 12.912], [6.309, 11.977, 6.621], [10.956, 9.6, 4.394], [12.343, 5.447, 5.612], [5.362, 8.169, 3.45], [4.107, 4.247, 7.314], [12.823, 8.414, 1.551], [10.49, 1.6, 7.738], [11.317, 8.93, 11.706], [10.216, 5.195, 6.591], [0.821, 11.609, 2.87], [1.727, 11.64, 10.169], [4.809, 10.551, 7.741], [1.118, 4.166, 12.346], [6.912, 5.186, 5.823], [12.985, 11.879, 7.282], [2.901, 8.164, 9.054], [2.559, 9.354, 5.541]]}}, "structure_relaxed_by_dft": {"cubic_cell_side_angstrom": 13.479, "positions_angstrom": {"As": [[8.152, 10.241, 4.777], [6.599, 12.036, 2.381], [2.565, 12.842, 12.139], [10.224, 0.214, 1.99], [10.028, 5.79, 1.208], [2.084, 5.06, 10.07], [0.158, 0.246, 5.889]], "Sb": [[8.612, 11.807, 12.749], [13.319, 2.377, 11.882], [13.479, 11.086, 0.536], [4.24, 4.194, 4.753], [9.045, 6.378, 4.873], [3.789, 4.608, 0.64], [9.667, 12.51, 8.43], [13.381, 13.398, 9.325], [4.663, 8.58, 10.288], [6.271, 7.312, 0.979], [3.085, 0.384, 3.54], [5.91, 2.364, 11.827], [11.739, 3.285, 3.842], [6.74, 1.309, 2.137], [9.432, 2.165, 10.038], [2.937, 8.545, 2.639], [2.265, 2.426, 7.423], [6.198, 1.672, 8.196], [5.814, 7.573, 6.633]], "Se": [[4.511, 11.655, 3.459], [1.036, 0.664, 0.073], [5.429, 10.899, 9.468], [10.929, 9.685, 10.078], [6.207, 11.241, 0.111], [8.957, 0.438, 3.957], [11.691, 2.979, 0.336], [10.5, 10.845, 4.943], [4.309, 1.36, 9.987], [7.423, 3.688, 9.244], [7.586, 13.317, 9.822], [8.49, 4.936, 12.981], [13.132, 4.141, 1.843], [8.698, 0.855, 0.058], [12.479, 8.289, 7.267], [9.351, 4.159, 2.974], [2.322, 12.721, 5.752], [0.538, 4.038, 8.507], [1.951, 6.205, 3.258], [5.221, 1.631, 4.508], [11.175, 12.982, 10.646], [1.793, 3.085, 4.921], [8.254, 8.6, 6.585], [2.616, 10.93, 0.098], [8.861, 7.758, 1.878], [9.757, 5.684, 11.136], [3.344, 7.192, 0.252], [10.104, 11.332, 1.36], [6.138, 4.843, 1.886], [2.184, 6.658, 5.621], [11.279, 4.135, 10.182], [6.307, 7.005, 9.115], [1.186, 7.285, 10.238], [4.606, 1.452, 0.436], [4.955, 4.774, 11.809], [10.801, 7.652, 8.724], [12.874, 13.386, 3.62], [12.23, 7.649, 12.838], [7.254, 12.054, 6.177], [11.529, 8.717, 5.12], [12.344, 5.282, 5.391], [5.498, 8.349, 3.218], [4.375, 3.954, 7.423], [12.974, 8.618, 1.346], [10.076, 1.453, 7.589], [10.288, 8.911, 12.169], [10.38, 5.031, 6.66], [0.475, 11.328, 3.102], [1.206, 11.574, 10.549], [5.28, 11.069, 7.089], [1.099, 4.619, 12.252], [6.889, 5.267, 5.874], [12.812, 11.908, 7.271], [2.629, 8.3, 8.681], [2.457, 8.983, 5.389]]}}, "notes_on_the_results": {"why_null": "Values of r2scan_gap_ev and hse06_gap_ev that aren't known to be sound are left out."}, "run_times": ["the first learned potential's quench at 0.5 K/ps in LAMMPS, 4 melts to a run, 4 runs (400 atoms): 4,205 to 4,381 s each on 4 vCPUs (Intel Xeon).", "the second learned potential's quench at 0.5 K/ps in LAMMPS, 16 melts to a run: 7,398 s on 16 vCPUs (AMD EPYC).", "the second learned potential's quench of small cells in LAMMPS, 6 cells to a run: 102 s on 8 vCPUs (Intel Xeon).", "r²SCAN-D3 relaxation of the atoms in the DFT code, 6 cells to a run: 326 s on 16 vCPUs (AMD EPYC).", "HSE06 single point, 6 cells to a run: 255 s on 16 vCPUs (Intel Xeon).", "r²SCAN-D3 single point, 6 cells to a run: 75 s on 16 vCPUs (Intel Xeon)."]}